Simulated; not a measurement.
{"formula": "NaLiHgO2", "space_group": "P3m1", "property": "Bader charges", "method": {"name": "r²SCAN, with Bader's analysis of the density", "program": "our DFT code", "known_error": "In our tests on over 100 crystals, our DFT code's and VASP's mean charges of an element differed by 0.01 e in the median, and by about 0.3 e at most, in perchlorates, where our DFT code's match a calculation with all the electrons."}, "notes": ["Sites are numbered by element in the order of the structure's list, and are given only where an element's atoms differ by 0.05 e or more.", "A Bader charge is not an oxidation state: in a salt it's usually smaller, and in an alloy it also counts how the atoms share the space.", "Our own script averages the atoms' charges, and gives any maximum of the density on a bond between two like atoms of a non-metal or metalloid to those atoms.", "The values leave out spin–orbit coupling."], "caution": "The crystal's structure or ground state is in some doubt; see the notes after the results.", "structure": {"cell": {"a": 3.377, "c": 6.392}, "sites": [["Na", "1a", 0, 0, 0], ["Li", "1b", "1/3", "2/3", 0.2798], ["Hg", "1c", "2/3", "1/3", 0.6014], ["O", "1b", "1/3", "2/3", 0.8026], ["O", "1c", "2/3", "1/3", 0.2603]], "relaxed_in": "r²SCAN", "starting_structure": "a guess, made by putting other elements into a structure that a learned potential had relaxed, and scaling its cell"}, "values": {"mean_charges_e": {"Na": 0.86, "Li": 0.88, "Hg": 0.76, "O": -1.25}, "charges_of_unlike_sites_e": {"O1": -1.15, "O2": -1.35}, "mean_basin_volumes_Å3": {"Na": 7.9, "Li": 3.2, "Hg": 20.3, "O": 15.9}}, "ground_state": {"method": "r²SCAN", "program": "our DFT code", "energy_above_hull_meV_per_atom": 165, "magnetic_order": "none"}, "notes_on_the_results": {"notes": ["The remaining notes are on the crystal's structure and ground state.", "Another structure of this formula, one from our own calculations in space group P4/nmm, lies 163 meV per atom below the crystal.", "At its size, the gap in r²SCAN is typically 20 to 40% too narrow, by our tests, and can be under half the real one."]}, "run_times": {"this_property": ["Our DFT code, r²SCAN single point with Bader charges (5 atoms, 726 k-points): 19 s on 4 vCPUs (Intel Xeon)."]}}